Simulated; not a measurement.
{"material": "amorphous Ge₂₆Sb₁₀As₆Se₃₃.₆Te₂₄.₄", "family": "chalcogenide glasses", "design": {"Ge": 26, "As": 6, "Sb": 10, "Si": 0, "Ga": 0, "chalcogens": {"Se": 58, "Te": 42}}, "nominal_atomic_percent": {"Ge": 26, "Sb": 10, "As": 6, "Se": 33.64, "Te": 24.36}, "method": "One small cell of this glass, which a learned potential quenched from the melt. r²SCAN-D3 in the DFT code relaxed the atoms without spin, in a cell whose volume the potential had set, and HSE06 was run on the result. A gap lies between a cell's highest filled and lowest empty levels at Γ. The gap without tail states leaves about four orbitals per hundred atoms out of each band. The formation energy is from the elements' crystals, with no correction. The quench is many orders of magnitude faster than any real melt's, and the glass has no hydrogen or pores, so a deposited film may be denser or lighter. This composition may crystallise or unmix when it is really melted. In tests r²SCAN-D3 lowered the potential's resting cells by 20 to 75 meV/atom, so the potential's structures are approximate.", "check_against_measurements": "None of these values has been checked against measurements.", "atoms_in_the_cell": {"As": 5, "Ge": 21, "Sb": 9, "Se": 28, "Te": 20}, "shows_crystalline_order": false, "formation_energy_ev_per_atom": -0.081, "r2scan_gap_ev": 0.932, "r2scan_gap_without_tail_states_ev": 1.373, "hse06_gap_ev": 1.271, "hse06_gap_without_tail_states_ev": 1.766, "relaxation": {"converged": true, "steps": 22, "energy_change_ev": -2.603, "largest_force_left_ev_per_angstrom": 0.066}, "structure_from_the_learned_potential": {"cubic_cell_side_angstrom": 13.799, "positions_angstrom": {"As": [[12.203, 8.488, 4.2], [13.218, 5.612, 8.279], [10.751, 9.529, 5.944], [0.878, 3.422, 0.013], [1.186, 0.626, 4.681]], "Ge": [[1.725, 5.411, 7.093], [4.544, 12.903, 10.675], [8.916, 0.189, 1.574], [9.029, 0.469, 5.688], [9.855, 7.49, 6.932], [12.974, 5.126, 0.63], [12.469, 4.722, 6.089], [2.777, 2.369, 1.444], [6.313, 6.307, 5.821], [6.878, 10.691, 1.952], [10.284, 13.036, 7.6], [7.44, 0.993, 9.566], [3.9, 4.157, 12.165], [11.434, 1.976, 0.99], [10.838, 2.674, 8.381], [11.913, 8.97, 9.832], [1.907, 3.002, 4.975], [6.517, 6.757, 12.329], [3.996, 6.943, 9.778], [12.613, 8.386, 13.408], [12.482, 9.941, 7.616]], "Sb": [[1.654, 10.345, 5.36], [6.352, 3.489, 1.657], [11.908, 12.382, 12.479], [7.991, 9.028, 3.799], [3.309, 10.435, 1.697], [1.655, 10.832, 11.807], [7.142, 11.418, 6.716], [2.232, 13.512, 8.349], [9.118, 5.513, 0.345]], "Se": [[3.546, 11.362, 9.111], [6.696, 6.7, 3.491], [5.399, 9.502, 0.502], [0.224, 7.091, 1.308], [7.676, 4.697, 12.119], [10.201, 0.635, 9.619], [13.144, 1.67, 13.166], [0.588, 8.635, 7.026], [6.15, 8.045, 10.394], [11.13, 0.15, 2.498], [9.315, 1.843, 13.676], [0.654, 5.192, 4.733], [11.712, 3.971, 2.304], [8.641, 12.02, 4.681], [12.728, 3.618, 9.561], [3.344, 12.737, 12.741], [13.722, 12.34, 10.611], [8.434, 11.881, 0.55], [13.422, 10.518, 3.723], [10.491, 7.092, 9.213], [7.5, 7.879, 7.177], [8.134, 7.875, 13.68], [2.57, 3.186, 7.259], [9.14, 11.061, 8.34], [6.877, 12.688, 10.814], [1.591, 3.981, 11.604], [6.912, 0.224, 7.107], [3.997, 1.169, 9.638]], "Te": [[4.988, 4.43, 9.834], [11.37, 5.691, 12.432], [5.076, 12.211, 3.032], [10.432, 10.101, 11.675], [12.023, 2.164, 6.083], [3.445, 13.67, 5.782], [13.727, 10.954, 0.362], [8.614, 4.144, 8.427], [7.154, 1.234, 3.209], [10.314, 5.712, 5.083], [3.9, 3.801, 3.357], [12.805, 12.476, 7.116], [4.276, 6.316, 13.59], [6.863, 3.774, 6.315], [1.697, 0.12, 2.181], [0.261, 8.018, 11.027], [3.082, 8.509, 3.738], [4.814, 1.964, 13.514], [3.902, 7.083, 6.932], [10.39, 8.662, 2.262]]}}, "structure_relaxed_by_dft": {"cubic_cell_side_angstrom": 13.799, "positions_angstrom": {"As": [[12.462, 8.656, 4.154], [12.805, 5.53, 8.524], [11.004, 9.771, 5.837], [0.901, 2.965, 13.601], [0.686, 0.869, 4.707]], "Ge": [[2.522, 5.187, 8.039], [4.505, 12.917, 10.761], [8.719, 0.124, 1.414], [8.817, 0.584, 5.512], [10.011, 7.71, 6.673], [13.136, 4.779, 0.445], [12.268, 4.762, 6.2], [2.424, 3.404, 2.507], [6.512, 6.441, 5.776], [6.794, 10.59, 1.972], [10.219, 13.081, 7.424], [7.165, 0.932, 9.579], [3.801, 4.226, 12.039], [11.396, 1.732, 0.829], [10.468, 2.673, 8.342], [12.18, 8.962, 9.848], [1.657, 3.193, 4.908], [6.591, 6.817, 12.386], [4.29, 7.447, 9.819], [12.728, 8.061, 13.393], [12.656, 10.035, 7.635]], "Sb": [[2.011, 9.948, 5.37], [6.358, 3.613, 1.361], [11.974, 11.985, 12.448], [8.298, 9.137, 3.714], [3.241, 10.179, 1.839], [1.897, 10.652, 12.0], [7.059, 11.469, 6.794], [2.108, 0.106, 8.571], [9.094, 5.186, 0.281]], "Se": [[3.251, 11.562, 9.196], [6.84, 6.941, 3.447], [5.313, 9.457, 0.47], [0.423, 6.71, 1.173], [7.68, 4.735, 11.925], [9.949, 0.627, 9.502], [12.946, 1.441, 12.853], [0.758, 8.641, 7.272], [6.476, 8.314, 10.591], [10.961, 13.724, 2.319], [9.298, 1.693, 13.467], [0.426, 5.25, 5.011], [11.922, 3.602, 2.183], [8.329, 12.094, 4.604], [12.29, 3.517, 9.638], [3.313, 12.817, 12.794], [0.035, 11.865, 10.629], [8.026, 11.91, 0.363], [13.719, 10.766, 4.053], [10.818, 6.984, 8.944], [7.71, 7.943, 7.205], [8.135, 7.632, 0.183], [3.004, 3.107, 6.9], [9.143, 11.119, 8.31], [6.802, 12.461, 10.584], [1.507, 3.927, 11.473], [6.778, 0.326, 7.052], [4.207, 1.25, 9.714]], "Te": [[4.783, 4.728, 9.642], [11.376, 5.564, 12.452], [4.992, 11.792, 3.409], [10.422, 9.762, 11.561], [11.668, 2.239, 6.065], [2.758, 13.526, 5.873], [0.063, 10.83, 0.422], [8.434, 4.268, 8.505], [6.894, 1.282, 2.856], [10.318, 5.872, 4.904], [4.761, 4.011, 3.626], [12.833, 12.609, 7.419], [4.204, 6.401, 13.438], [6.874, 3.848, 6.248], [1.839, 0.739, 2.369], [0.413, 7.841, 11.017], [2.829, 7.957, 3.535], [4.673, 2.176, 13.402], [4.213, 7.244, 6.967], [10.716, 9.109, 2.195]]}}, "run_times": ["a learned potential's quench at 0.5 K/ps in LAMMPS, 4 melts to a run, 4 runs (399 to 401 atoms): 7,086 to 7,367 s each on 4 vCPUs (AMD EPYC).", "a learned potential's quench of 6 small cells in LAMMPS (80 atoms): 300 s on 4 vCPUs (AMD EPYC).", "r²SCAN-D3 relaxation, 6 runs (77 to 83 atoms): 137 to 340 s each on 16 vCPUs (AMD EPYC, Intel Xeon).", "r²SCAN-D3 single point, 6 runs (77 to 83 atoms): 11 to 29 s each on 16 vCPUs (AMD EPYC, Intel Xeon).", "HSE06 single point, 6 runs (77 to 83 atoms): 40 to 95 s each on 16 vCPUs (AMD EPYC, Intel Xeon)."]}